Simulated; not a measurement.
{"formula": "ZnAu2Cl8", "space_group": "C2/c", "property": "Bader charges", "method": {"name": "r²SCAN+rVV10, with Bader's analysis of the density", "program": "our DFT code", "known_error": "In our tests on over 100 crystals, our DFT code's and VASP's mean charges of an element differed by 0.01 e in the median, and by about 0.3 e at most, in perchlorates, where our DFT code's match a calculation with all the electrons."}, "notes": ["A Bader charge is not an oxidation state: in a salt it's usually smaller, and in an alloy it also counts how the atoms share the space.", "Our own script averages the atoms' charges, and gives any maximum of the density on a bond between two like atoms of a non-metal or metalloid to those atoms.", "The values leave out spin–orbit coupling.", "The remaining notes are on the crystal's structure and ground state.", "In our tests on compounds of Rh, Ir, Pd, Pt or Au with oxygen or a halogen, the gap in r²SCAN+rVV10 was typically 30 to 50% narrower than HSE06's, which may itself be too wide."], "structure": {"cell": {"a": 16.625, "b": 7.237, "c": 11.998, "beta": 131.26}, "sites": [["Zn", "4e", 0, 0.2413, 0.25], ["Au", "8f", 0.2392, 0.1018, 0.3591], ["Cl", "8f", 0.0827, 0.2121, 0.1402], ["Cl", "8f", 0.1062, 0.5047, 0.4159], ["Cl", "8f", 0.1384, 0.0134, 0.4214], ["Cl", "8f", 0.1654, 0.3023, 0.7049]], "relaxed_in": "r²SCAN+rVV10", "starting_structure": "a guess, made by putting other elements into another crystal's structure, and relaxing or resizing it with learned potentials"}, "values": {"mean_charges_e": {"Zn": 1.22, "Au": 0.85, "Cl": -0.37}, "mean_basin_volumes_Å3": {"Zn": 10.3, "Au": 19.0, "Cl": 27.6}}, "ground_state": {"method": "r²SCAN+rVV10", "program": "our DFT code", "energy_above_hull_meV_per_atom": 0, "magnetic_order": "none"}, "run_times": {"this_property": ["Our DFT code, r²SCAN+rVV10 single point with Bader charges (22 atoms, 75 k-points): 26 s on 16 vCPUs (Intel Xeon)."]}}